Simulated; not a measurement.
{"formula": "Lu2Ta2O7", "space_group": "Fd-3m", "property": "Bader charges", "method": {"name": "r²SCAN, with Bader's analysis of the density", "program": "our DFT code", "known_error": "In our tests on over 100 crystals, our DFT code's and VASP's mean charges of an element differed by 0.01 e in the median, and by about 0.3 e at most, in perchlorates, where our DFT code's match a calculation with all the electrons."}, "notes": ["Sites are numbered by element in the order of the structure's list, and are given only where an element's atoms differ by 0.05 e or more.", "A Bader charge is not an oxidation state: in a salt it's usually smaller, and in an alloy it also counts how the atoms share the space.", "Our own script averages the atoms' charges, and gives any maximum of the density on a bond between two like atoms of a non-metal or metalloid to those atoms.", "Electrons between the atoms, as in an electride, count as an atom's unless the density has a maximum there.", "The values leave out spin–orbit coupling."], "caution": "The crystal's structure or ground state is in some doubt; see the notes after the results.", "structure": {"origin_choice": 2, "cell": {"a": 10.145}, "sites": [["Lu", "16c", 0, 0, 0], ["Ta", "16d", 0.5, 0.5, 0.5], ["O", "8a", 0.125, 0.125, 0.125], ["O", "48f", 0.4015, 0.125, 0.125]], "relaxed_in": "r²SCAN", "starting_structure": "a guess, made by putting other elements into another crystal's structure, and relaxing or resizing it with learned potentials"}, "values": {"mean_charges_e": {"Lu": 2.24, "Ta": 2.62, "O": -1.39}, "charges_of_unlike_sites_e": {"O1": -1.44, "O2": -1.38}, "mean_basin_volumes_Å3": {"Lu": 11.3, "Ta": 11.2, "O": 12.2}}, "ground_state": {"method": "r²SCAN", "program": "our DFT code", "energy_above_hull_meV_per_atom": 126, "magnetic_order": "none"}, "notes_on_the_results": {"notes": ["The remaining notes are on the crystal's structure and ground state.", "The ground state's bands, in r²SCAN, touch or overlap only slightly, and that functional can close a real gap."]}, "run_times": {"this_property": ["Our DFT code, r²SCAN single point with Bader charges (22 atoms, 7×7×7 k-mesh): 28 s on 4 vCPUs (AMD EPYC)."]}}